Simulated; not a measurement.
{"material": "Imma MgB₇(010) on P-4m2 InGaP₂(100) [zincblende (110)]", "family": "junctions of semiconductors and insulators", "design": {"substrate": "InGaP2", "film": "MgB7", "fit": 1}, "method": "One abrupt interface between two stoichiometric slabs in vacuum, at 0 K, with the film strained to the substrate. Indices are on the axes of each space group's standard setting. Each crystal was relaxed beforehand in r²SCAN+rVV10 in VASP. The learned potential PET-MAD ranked its faces and endings, and with D3 chose the arrangement, and but for magnetic metals and some other magnets set the film's thinning and inner displacements and each slab's far face, which DFT holds as they are. r²SCAN+rVV10 in our DFT code (PAW, 480 eV, dipole correction) relaxed up to 6 Å on each side of the interface, and the same atoms of each slab alone, for up to three pairs of endings. The values are those of the pair with the highest work of separation less the cost of its two cuts, which is the potential's less what the bare slabs gain in DFT. Band edges are those of the unstrained bulk crystals in HSE06, plus any spin–orbit shift from r²SCAN in VASP, lined up by the atoms' potentials in each slab's middle, and followed to the interface along any field there.", "check_against_measurements": {"summary": "The valence offsets were compared with published measurements on 103 pairs, whatever face was measured, and the conduction offsets on 40, many of them derived from measured gaps. They were 0.91 and 0.93 eV off (root mean square). Half of the valence offsets were within 0.38 eV, but 19 missed by over 1 eV, and the worst by 3.9 eV. Sorted afterwards, those with a face that is said to be made neutral by a partly filled plane, or with a warning of a field, did no better than predicting no change, and those with a gap of over 6 eV were about 1.2 eV off. The work and the dipole are unchecked. About a fifth of the library was added after this comparison: most of its magnets, ordered alloys and semimetals, every crystal of over 24 atoms, and those with Pr, Nd or a noble gas.", "properties": {"valence offset": {"bar": "missed, with a mean error in a change of 0.92 eV, against a bar of 0.35 and 1.76 for predicting no change", "least_change_taken_as_resolved": "0.95 eV"}, "conduction offset": {"bar": "missed, with a mean error in a change of 0.70 eV, against a bar of 0.35 and 1.42 for predicting no change", "least_change_taken_as_resolved": "0.95 eV"}}}, "known_limit": "Our DFT code often warns that a k-mesh, which is shifted off Γ, lacks the crystal's symmetry. For 107 bulk crystals with that warning, the HSE06 gaps were within 0.1 eV of VASP's. Its effect on the slabs is untested.", "warnings": ["Under this face, InGaP₂'s ordered cell has planes with unlike shares of In and Ga, where a random alloy's are alike. So its bare levels and the values belong to this ordering and ending, and needn't be the alloy's.", "InGaP₂ is a small ordered cell, which stands for a crystal whose mixed atoms are usually disordered. Its gap and band edges may differ from a random one's by a few tenths of an eV.", "Only those faces of MgB₇ that have small cells were tried, so it may have one of lower energy.", "Nothing tests how far the two crystals would react in time, or whether this interface could be grown. Other faces, endings or oxygen contents can give very different values."], "caution": "Some of these results are doubtful; see the notes after them.", "substrate": {"formula": "InGaP2", "space_group": "P-4m2", "lattice_lengths_A": [3.985, 3.985, 5.709], "face": "(100)", "cells_in_the_ending": 1, "outer_planes_before_relaxing": "GaP, InP at 2.0 Å", "on_the_relaxed_bare_face": "each element's outermost atom lies at a depth of 0.0 Å for P, 0.7 Å for Ga and 2.1 Å for In", "hse06_gap_eV": 1.78, "r2scan_rvv10_gap_without_spin_orbit_coupling_eV": 1.39, "spin_orbit_coupling_included": true, "bare_ionisation_energy_eV": 5.76, "bare_electron_affinity_eV": 3.98}, "film": {"formula": "MgB7", "space_group": "Imma", "lattice_lengths_A": [5.954, 10.416, 8.092], "face": "(010)", "cells_in_the_ending": 1, "outer_planes_before_relaxing": "Mg₂, B₄ at 1.0 Å, B₁₀ at 1.8 Å (the cut goes through a plane of Mg₄, and leaves it partly filled, with Mg₂)", "on_the_relaxed_bare_face": "each element's outermost atom lies at a depth of 0.0 Å for Mg and 1.5 Å for B", "note": "The lattice lengths are the unstrained crystal's, and the bare levels the strained film's.", "hse06_gap_eV": 2.15, "r2scan_rvv10_gap_without_spin_orbit_coupling_eV": 1.67, "spin_orbit_coupling_included": false, "bare_ionisation_energy_eV": 4.24, "bare_electron_affinity_eV": 2.08}, "fit": "1 cell of MgB₇(010) on 2 of InGaP₂(100), with [100] along [001], in 45.5 Å² and 176 atoms; the film is strained by −1.5% and −4.1% in the plane and +0.8% along its normal", "values": {"valence_offset_eV": 0.76, "conduction_offset_eV": 1.13, "work_of_separation_J_per_m2": 2.83, "shortest_distance_across_A": 2.01, "interface_dipole_eV": -0.77, "alignment": "staggered (type II), with the lower conduction edge in InGaP₂ and the higher valence edge in MgB₇"}, "standard_errors": {}, "definitions": {"valence_offset_eV": "The film's valence edge less the substrate's.", "conduction_offset_eV": "The film's conduction edge less the substrate's.", "work_of_separation_J_per_m2": "The energy to part the interface into two relaxed slabs, with the film still strained.", "shortest_distance_across_A": "The shortest distance between an atom of the substrate and one of the film.", "interface_dipole_eV": "How far joining raises the film's levels against the substrate's, from where a common vacuum level puts them."}, "search": ["the learned potential PET-MAD, with D3's dispersion, relaxed 32 placings of 2 pairs of endings, and has a work of separation of 2.73 J/m² for this one", "InGaP₂ ends, before relaxing and in one cell of its face, in GaP, InP at 2.0 Å", "MgB₇ ends, before relaxing and in one cell of its face, in Mg₂, B₄ at 1.0 Å, B₁₀ at 1.8 Å (the cut goes through a plane of Mg₄, and leaves it partly filled, with Mg₂)", "InGaP₂'s indices are on its ordered cell's axes, and its (100) is the (110) face of its parent zincblende"], "other_endings": ["in the same DFT with InGaP₂ ending in InP, GaP at 2.0 Å, which ranks 0.17 J/m² behind: valence offset +0.73 eV, conduction offset +1.11 eV, dipole −0.45 eV and work of separation 2.67 J/m², with a bare ionisation energy of 5.42 eV for InGaP₂ and B–P nearest across (its joined cell's furthest atom, of Mg, moved 0.54 Å; less sure, for next to no gap in the joined cell, states deep in a bare slab's gap and a rearranged bare slab)"], "bonding": "shortest distance across 2.01 Å (B–P, the film's atom first); contacts within 1.17 times their covalent radii and 0.7 Å of both atoms' shortest: B–P 4.4 per nm² at 2.01–2.07 Å, B–Ga 4.4 per nm² at 2.20–2.27 Å, Mg–P 2.2 per nm² at 2.44 Å, Mg–Ga 6.6 per nm² at 2.67–2.91 Å", "structure": {"cell_A": [[0.0, 5.709, 0.0], [-7.969, 0.0, 0.0], [0.0, 0.0, 57.6]], "symbols": "In P Ga P In P Ga P In P Ga P In P Ga P In P Ga P In P Ga P In P Ga P In P Ga P In P Ga P In P Ga P In P Ga P In P Ga P Mg Mg B B B B B B B B B B B B B B B B B B B B B B B B B B B B Mg Mg Mg Mg B B B B B B B B B B B B B B B B B B B B B B B B B B B B Mg Mg Mg Mg B B B B B B B B B B B B B B B B B B B B B B B B B B B B Mg Mg Mg Mg B B B B B B B B B B B B B B B B B B B B B B B B B B B B Mg Mg", "substrate_atoms": 48, "positions_from_the_learned_potential_A": [[-3.99, 5.31, 7.32], [-2.0, 3.95, 6.75], [-1.99, 2.84, 8.86], [-3.98, 1.53, 8.89], [-3.98, 5.7, 10.92], [-1.99, 4.13, 10.89], [-1.99, 2.85, 12.89], [-3.98, 1.55, 12.89], [-3.98, 0.0, 14.88], [-1.99, 4.16, 14.88], [-1.99, 2.85, 16.87], [-3.98, 1.55, 16.87], [-3.98, 0.0, 18.87], [-1.99, 4.16, 18.87], [-1.99, 2.85, 20.86], [-3.98, 1.55, 20.86], [-3.98, 0.0, 22.85], [-1.99, 4.16, 22.85], [-2.0, 2.86, 24.82], [-3.98, 1.53, 24.89], [-3.99, 5.69, 26.89], [-1.99, 4.16, 26.81], [-2.06, 2.88, 28.82], [-4.01, 1.52, 28.94], [-0.01, 5.31, 7.32], [-5.98, 3.95, 6.75], [-5.98, 2.84, 8.86], [-7.97, 1.53, 8.89], [-7.97, 5.7, 10.92], [-5.98, 4.13, 10.89], [-5.98, 2.85, 12.89], [0.0, 1.55, 12.89], [0.0, 0.0, 14.88], [-5.98, 4.16, 14.88], [-5.98, 2.85, 16.87], [0.0, 1.55, 16.87], [0.0, 0.0, 18.87], [-5.98, 4.16, 18.87], [-5.98, 2.85, 20.86], [0.0, 1.55, 20.86], [0.0, 0.0, 22.85], [-5.98, 4.16, 22.85], [-5.96, 2.84, 24.8], [-0.0, 1.57, 24.84], [-7.95, 0.01, 26.79], [-5.98, 4.13, 26.79], [-6.24, 2.96, 28.82], [-0.07, 1.53, 28.88], [-1.28, 2.29, 50.85], [-5.9, 0.97, 50.37], [-6.83, 3.81, 49.85], [-3.33, 0.98, 49.9], [-2.1, 3.83, 49.41], [-0.09, 0.94, 49.56], [-0.44, 3.82, 49.15], [-1.73, 0.93, 49.1], [-7.4, 2.4, 49.02], [-2.75, 5.26, 49.01], [-7.41, 5.23, 49.02], [-2.76, 2.37, 49.01], [-5.74, 2.92, 48.81], [-4.39, 0.06, 48.8], [-5.74, 4.72, 48.82], [-4.39, 1.87, 48.79], [-0.41, 4.71, 47.53], [-1.78, 1.86, 47.52], [-0.41, 2.91, 47.53], [-1.79, 0.06, 47.53], [-6.72, 5.23, 47.36], [-3.44, 2.39, 47.35], [-6.72, 2.39, 47.35], [-3.45, 5.25, 47.35], [-5.67, 3.81, 47.3], [-4.49, 0.96, 47.28], [-4.0, 3.82, 46.65], [-6.17, 0.96, 46.67], [-7.29, 3.82, 46.45], [-2.88, 0.96, 46.44], [-5.09, 5.24, 45.57], [-5.08, 2.39, 45.57], [-2.0, 3.81, 45.57], [-0.21, 0.97, 45.58], [-2.9, 0.95, 44.69], [-7.28, 3.83, 44.69], [-6.17, 0.95, 44.43], [-4.0, 3.82, 44.43], [-4.5, 0.96, 43.82], [-5.67, 3.81, 43.81], [-3.44, 5.25, 43.76], [-6.72, 2.4, 43.77], [-3.45, 2.38, 43.77], [-6.73, 5.24, 43.76], [-1.79, 0.06, 43.61], [-0.42, 2.92, 43.62], [-1.79, 1.86, 43.62], [-0.42, 4.72, 43.61], [-4.4, 1.86, 42.28], [-5.78, 4.71, 42.28], [-4.4, 0.06, 42.28], [-5.78, 2.91, 42.28], [-2.75, 2.38, 42.14], [-7.44, 5.23, 42.13], [-2.74, 5.25, 42.13], [-7.43, 2.39, 42.14], [-1.69, 0.96, 42.08], [-0.52, 3.81, 42.08], [-0.02, 0.97, 41.47], [-2.18, 3.81, 41.46], [-3.3, 0.97, 41.2], [-6.88, 3.8, 41.2], [-1.1, 2.39, 40.32], [-1.1, 5.24, 40.32], [-5.98, 0.96, 40.32], [-4.19, 3.83, 40.33], [-6.88, 3.81, 39.44], [-3.3, 0.97, 39.44], [-2.19, 3.81, 39.19], [-0.02, 0.97, 39.18], [-0.52, 3.81, 38.57], [-1.69, 0.96, 38.57], [-7.43, 2.4, 38.51], [-2.73, 5.25, 38.52], [-7.44, 5.23, 38.52], [-2.75, 2.38, 38.51], [-5.78, 2.91, 38.36], [-4.4, 0.06, 38.37], [-5.78, 4.71, 38.37], [-4.4, 1.86, 38.36], [-0.42, 4.72, 37.04], [-1.79, 1.86, 37.03], [-0.42, 2.92, 37.03], [-1.79, 0.06, 37.03], [-6.73, 5.24, 36.89], [-3.45, 2.38, 36.88], [-6.72, 2.4, 36.88], [-3.44, 5.25, 36.89], [-5.67, 3.81, 36.83], [-4.5, 0.96, 36.83], [-4.01, 3.82, 36.22], [-6.17, 0.96, 36.22], [-7.28, 3.83, 35.95], [-2.9, 0.95, 35.95], [-5.09, 5.24, 35.08], [-5.08, 2.39, 35.08], [-2.0, 3.81, 35.07], [-0.21, 0.97, 35.08], [-2.87, 0.94, 34.2], [-7.31, 3.83, 34.21], [-6.18, 0.96, 34.0], [-4.0, 3.81, 33.99], [-4.49, 0.95, 33.37], [-5.7, 3.83, 33.38], [-3.43, 5.23, 33.27], [-6.75, 2.4, 33.32], [-3.43, 2.37, 33.31], [-6.75, 5.26, 33.27], [-1.79, 0.05, 33.06], [-0.42, 2.92, 33.11], [-1.78, 1.85, 33.1], [-0.42, 4.72, 33.06], [-4.42, 1.88, 31.91], [-5.8, 4.75, 31.88], [-4.42, 0.05, 31.86], [-5.79, 2.88, 31.92], [-2.74, 2.37, 31.67], [-7.43, 5.24, 31.57], [-2.74, 5.25, 31.58], [-7.43, 2.38, 31.67], [-1.73, 0.98, 31.51], [-0.47, 3.79, 31.53], [-0.09, 1.02, 30.93], [-2.08, 3.72, 30.91], [-3.43, 0.99, 30.78], [-6.76, 3.78, 30.78], [-1.06, 5.18, 29.74], [-4.24, 3.82, 30.47]], "relaxed_positions_A": [[-3.99, 5.31, 7.32], [-2.0, 3.95, 6.75], [-1.99, 2.84, 8.86], [-3.98, 1.53, 8.89], [-3.98, 5.7, 10.92], [-1.99, 4.13, 10.89], [-1.99, 2.85, 12.89], [-3.98, 1.55, 12.89], [-3.98, 0.0, 14.88], [-1.99, 4.16, 14.88], [-1.99, 2.85, 16.87], [-3.98, 1.55, 16.87], [-3.98, 0.0, 18.87], [-1.99, 4.16, 18.87], [-1.99, 2.85, 20.86], [-3.98, 1.55, 20.86], [-3.98, 0.0, 22.85], [-1.99, 4.16, 22.85], [-2.0, 2.86, 24.83], [-3.98, 1.53, 24.88], [-3.97, 5.7, 26.89], [-1.97, 4.16, 26.81], [-2.05, 2.86, 28.83], [-3.99, 1.5, 28.96], [-0.01, 5.31, 7.32], [-5.98, 3.95, 6.75], [-5.98, 2.84, 8.86], [-7.97, 1.53, 8.89], [-7.97, 5.7, 10.92], [-5.98, 4.13, 10.89], [-5.98, 2.85, 12.89], [0.0, 1.55, 12.89], [0.0, 0.0, 14.88], [-5.98, 4.16, 14.88], [-5.98, 2.85, 16.87], [0.0, 1.55, 16.87], [0.0, 0.0, 18.87], [-5.98, 4.16, 18.87], [-5.98, 2.85, 20.86], [0.0, 1.55, 20.86], [0.0, 0.0, 22.85], [-5.98, 4.16, 22.85], [-5.96, 2.85, 24.82], [0.0, 1.57, 24.84], [-7.94, 0.03, 26.82], [-5.97, 4.15, 26.79], [-6.26, 2.99, 28.83], [-0.07, 1.52, 28.92], [-1.28, 2.28, 50.9], [-5.9, 0.96, 50.42], [-6.83, 3.8, 49.9], [-3.33, 0.97, 49.95], [-2.1, 3.82, 49.46], [-0.09, 0.93, 49.61], [-0.44, 3.81, 49.2], [-1.73, 0.92, 49.16], [-7.4, 2.39, 49.07], [-2.76, 5.25, 49.06], [-7.41, 5.22, 49.07], [-2.76, 2.37, 49.06], [-5.74, 2.91, 48.86], [-4.39, 0.05, 48.85], [-5.74, 4.71, 48.87], [-4.39, 1.86, 48.84], [-0.41, 4.7, 47.58], [-1.79, 1.85, 47.57], [-0.41, 2.91, 47.58], [-1.79, 0.05, 47.58], [-6.72, 5.22, 47.41], [-3.44, 2.38, 47.4], [-6.72, 2.38, 47.4], [-3.45, 5.24, 47.4], [-5.67, 3.81, 47.35], [-4.49, 0.95, 47.33], [-4.0, 3.81, 46.71], [-6.17, 0.95, 46.72], [-7.29, 3.81, 46.5], [-2.88, 0.95, 46.49], [-5.09, 5.23, 45.62], [-5.09, 2.38, 45.62], [-2.0, 3.8, 45.62], [-0.21, 0.96, 45.63], [-2.9, 0.94, 44.74], [-7.28, 3.82, 44.74], [-6.17, 0.95, 44.48], [-4.01, 3.81, 44.48], [-4.51, 0.95, 43.87], [-5.68, 3.81, 43.86], [-3.45, 5.24, 43.81], [-6.72, 2.39, 43.82], [-3.46, 2.37, 43.82], [-6.73, 5.23, 43.81], [-1.79, 0.05, 43.66], [-0.42, 2.91, 43.67], [-1.79, 1.85, 43.67], [-0.42, 4.71, 43.66], [-4.4, 1.85, 42.33], [-5.78, 4.7, 42.33], [-4.4, 0.06, 42.33], [-5.78, 2.91, 42.33], [-2.75, 2.37, 42.19], [-7.44, 5.22, 42.18], [-2.74, 5.25, 42.18], [-7.43, 2.39, 42.19], [-1.69, 0.95, 42.13], [-0.52, 3.8, 42.13], [-0.02, 0.96, 41.52], [-2.19, 3.8, 41.51], [-3.3, 0.96, 41.25], [-6.89, 3.8, 41.25], [-1.11, 2.38, 40.37], [-1.1, 5.23, 40.37], [-5.98, 0.95, 40.37], [-4.19, 3.82, 40.38], [-6.88, 3.8, 39.49], [-3.3, 0.96, 39.49], [-2.19, 3.8, 39.24], [-0.02, 0.96, 39.23], [-0.52, 3.81, 38.62], [-1.69, 0.95, 38.62], [-7.43, 2.39, 38.56], [-2.74, 5.25, 38.57], [-7.44, 5.22, 38.57], [-2.75, 2.37, 38.56], [-5.78, 2.9, 38.41], [-4.4, 0.06, 38.42], [-5.78, 4.7, 38.42], [-4.4, 1.85, 38.41], [-0.42, 4.71, 37.09], [-1.79, 1.85, 37.08], [-0.42, 2.91, 37.08], [-1.79, 0.05, 37.09], [-6.74, 5.23, 36.94], [-3.46, 2.37, 36.93], [-6.72, 2.39, 36.93], [-3.45, 5.24, 36.94], [-5.68, 3.81, 36.88], [-4.5, 0.95, 36.88], [-4.01, 3.81, 36.27], [-6.17, 0.95, 36.27], [-7.28, 3.82, 36.0], [-2.9, 0.94, 36.0], [-5.09, 5.23, 35.13], [-5.09, 2.38, 35.13], [-2.0, 3.8, 35.12], [-0.21, 0.96, 35.13], [-2.86, 0.94, 34.23], [-7.32, 3.82, 34.23], [-6.17, 0.95, 34.02], [-4.02, 3.81, 34.0], [-4.48, 0.94, 33.4], [-5.71, 3.82, 33.41], [-3.44, 5.23, 33.3], [-6.75, 2.38, 33.34], [-3.43, 2.37, 33.34], [-6.75, 5.25, 33.3], [-1.79, 0.05, 33.09], [-0.42, 2.91, 33.12], [-1.79, 1.84, 33.12], [-0.42, 4.72, 33.08], [-4.42, 1.86, 31.93], [-5.8, 4.73, 31.9], [-4.42, 0.05, 31.88], [-5.79, 2.88, 31.94], [-2.74, 2.37, 31.69], [-7.43, 5.25, 31.59], [-2.74, 5.24, 31.61], [-7.44, 2.37, 31.68], [-1.73, 0.97, 31.52], [-0.48, 3.78, 31.55], [-0.09, 1.01, 30.92], [-2.1, 3.73, 30.93], [-3.42, 0.99, 30.81], [-6.78, 3.77, 30.81], [-1.05, 5.16, 29.74], [-4.25, 3.83, 30.47]], "largest_force_eV_per_A": 0.048}, "notes_on_the_results": {"warnings": ["Alone, the slab of MgB₇ has states deep in its gap, as a face that isn't fully reconstructed does. Its bare levels, the dipole and the work may therefore be far from a real surface's, and so may the line-up where the crystals hardly bond.", "The joined cell has next to no gap in r²SCAN, so the offsets depend on how the states there are filled.", "Alone, the slab of MgB₇ has rearranged, moving an atom of Mg by 1.7 Å. Its bare levels are that slab's, and the work is measured against it."]}, "run_times": ["structure search with the learned potential PET-MAD and D3 (176 atoms): 469 s on 16 vCPUs (AMD EPYC).", "r²SCAN+rVV10 potentials and edges of a bulk crystal in our DFT code, 2 runs (4 to 32 atoms): 5 to 11 s each on 16 vCPUs (AMD EPYC, Intel Xeon).", "HSE06 band edges of a bulk crystal in our DFT code, 2 runs (4 to 32 atoms): 8 to 22 s each on 16 vCPUs (AMD EPYC, Intel Xeon).", "r²SCAN+rVV10 relaxation of a slab in our DFT code, 5 runs (48 to 176 atoms): 58 to 1,303 s each on 16 vCPUs (Intel Xeon).", "r²SCAN+rVV10 single point of a slab in our DFT code, 5 runs (48 to 176 atoms): 40 to 415 s each on 16 vCPUs (Intel Xeon)."]}